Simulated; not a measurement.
{"formula": "Co2ZnGa5", "space_group": "P4_2/m", "property": "magnetic ground state among collinear orders", "method": {"name": "r²SCAN", "program": "dft", "known_error": "On metals of V to Ni other than oxides and halides in our tests, it told rightly whether a magnet has a net moment or is an antiferromagnet in 82 of 96, made strong magnets' net moments 14% too large on average, and gave moments to 13 of 22 that have no magnetic order. Its competing phases and elements may have used any of our builds. Put on one zero, their energies agreed within 0.13 meV per atom in nine of ten, but about one magnetic run in fifty ended in another state."}, "notes": ["The moments are spins alone, and a site's is that within a sphere whose radius is about 0.4 of its atom's shortest bond.", "Moments that are too large can reverse the polarisation's sign, as they do in iron.", "In our tests r²SCAN made most magnetic metals' net moments too large, a few by over half. A weak moment can be several times too large, and even a large one may not be real."], "caution": "Some of these results are doubtful; see the notes after them.", "structure": {"cell": {"a": 6.22, "c": 6.288}, "sites": [["Co", "4j", 0.1588, 0.3525, 0], ["Zn", "2a", 0, 0, 0], ["Ga", "2b", 0.5, 0.5, 0], ["Ga", "8k", 0.148, 0.6633, 0.2394]], "relaxed_in": "r²SCAN", "starting_structure": "a guess, made by putting other elements into another crystal's structure, and relaxing or resizing it with learned potentials"}, "values": {"magnetic_order": "ferromagnetic", "kind_of_order_is_decided_in_this_method": true, "net_moment_μB_per_formula_unit": 0.91, "magnetisation_T": 0.087, "site_moments_μB": {"Co": 0.45}, "list_of_orders": [{"order": "parallel spins", "energy_meV_per_magnetic_atom": 0}, {"order": "spins opposed in none of the Co–Co pairs at 4.54 Å, 1/11 at 4.63 Å and none at 6.29 Å (0.4 μB on only 3/4 of the Co)", "energy_meV_per_magnetic_atom": 8.6}, {"order": "spins opposed in half of the Co–Co pairs at 4.54 Å, 3/5 at 4.63 Å and all at 6.29 Å (0.3 μB on Co)", "energy_meV_per_magnetic_atom": 12.6}, {"order": "spins opposed in half of the Co–Co pairs at 4.54 Å, 3/5 at 4.63 Å and none at 6.29 Å (0.2 μB on Co)", "energy_meV_per_magnetic_atom": 14.1}]}, "ground_state": {"method": "r²SCAN", "program": "dft", "energy_above_hull_meV_per_atom": 0}, "notes_on_the_results": {"notes": ["By their coarse meshes of k-points, the list's energies can be several meV off.", "The polarisation is averaged over about 0.1 eV, and is negative since it favours the minority spin.", "DFT often gives a metal weak moments that the real one lacks, so this one's may not be real.", "This is the lowest state found from 12 collinear starts. The list's distances and energies, per Co, are from rougher runs with fewer k-points, on the structure relaxed from parallel spins. The list leaves out the state without moments, which lies at +18.5.", "The minority spin has a gap of 0.37 eV, with the Fermi level within 0.05 eV of its upper edge."]}}